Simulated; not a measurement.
{"formula": "KAc2NbO6", "space_group": "C2/m", "property": "effective masses", "method": {"name": "r²SCAN without spin–orbit coupling or phonons, as the bare bands' conductivity masses, averaged over each edge's carriers at 300 K", "program": "The DFT code and BoltzTraP2 26.3.1"}, "notes": ["A carrier's mass is the harmonic mean over directions.", "The distance to the next band is the least at one k-point, among the states within 0.1 eV of the edge.", "Spin–orbit coupling on its heavy atoms can change the masses markedly.", "Coordinates of k are in the reciprocal axes of the conventional cell.", "The remaining notes are on the crystal's structure and ground state.", "In a wide-gap oxide of Ti, V, Nb, Ta, Mo or W, the gap in r²SCAN is typically 0 to 15% below the measured edge of absorption, by our tests."], "caution": "Some of these results are doubtful; see the notes after them.", "structure": {"cell": {"a": 13.064, "b": 5.929, "c": 9.123, "beta": 106.23}, "sites": [["K", "4i", 0.1147, 0, 0.4866], ["Ac", "4i", 0.1307, 0, 0.9267], ["Ac", "4i", 0.4091, 0, 0.7873], ["Nb", "4i", 0.3405, 0, 0.2981], ["O", "4g", 0, 0.2536, 0], ["O", "4i", 0.3184, 0, 0.488], ["O", "8j", 0.051, 0.2744, 0.7019], ["O", "8j", 0.2396, 0.2259, 0.1722]], "relaxed_in": "r²SCAN", "starting_structure": "a guess, made by putting other elements into another crystal's structure, and relaxing or resizing it with learned potentials"}, "values": {"electron_mass_mₑ": 2.1, "electron_masses_by_direction_mₑ": {"along b": 1.1, "at 3° from [10−1]": 2.8, "at 18° from [101]": 8.2}, "electron_density_of_states_mass_mₑ": 3.1, "effective_density_of_conduction_states_at_300_K_per_cm3": 1.4e+20, "conduction_bottom_at": "zone-boundary point k = (1, 0, −0.5)", "distance_to_the_next_conduction_band_eV": 0.14, "hole_mass_mₑ": 5.4, "hole_masses_by_direction_mₑ": {"along b": 2.9, "at 3° from a": 5.5, "at 3° from the normal to the ab plane": 38}, "hole_density_of_states_mass_mₑ": 11, "effective_density_of_valence_states_at_300_K_per_cm3": 9.2e+20, "valence_top_at": "near k = (0.73, 0, 0.34)", "distance_to_the_next_valence_band_eV": 0.01}, "ground_state": {"method": "r²SCAN", "program": "dft", "energy_above_hull_meV_per_atom": 0, "magnetic_order": "none"}, "notes_on_the_results": {"notes": ["The valence band comes within 0.02 eV of its top at the zone-boundary point k = (1, 0, −0.5) too."], "on_the_method": {"known_error": "We have no test on bands as narrow as its holes', whose masses depend strongly on the functional, and whose real carriers often hop as small polarons, while in our tests the electrons' masses of 12 semiconductors were 8% off HSE06's."}}, "run_times": {"this_property": ["r²SCAN single point with band energies, 5 runs (20 atoms, 30 k-points): from 9 s (bands at 53 k-points) to 76 s (bands at 320 k-points) on 16 vCPUs, summing to 3.7 min.", "r²SCAN single point with band energies (20 atoms, 30 k-points, bands at 1 k-point): 28 s on 4 vCPUs (Intel Xeon).", "BoltzTraP2, band interpolation and Boltzmann transport (20 atoms, 10 bands, 564 irreducible k-points): 7 s on 4 vCPUs (Intel Xeon).", "Together these used 62 vCPU-minutes."]}}